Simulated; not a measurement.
{"property": "ideal tensile strength", "host": "MoS2", "host_structure": "2H", "load": "tension along [1 0 -1 0]", "series": ["Ideal strengths of 2H-MoS2", "The ideal strength of 2H crystals in tension along [1 0 -1 0]"], "definition": "The crystal is stretched along [1 0 -1 0], which is z, with its atoms and the other five stresses relaxed. The x axis is along [-1 2 -1 0]. The ideal strength is the first peak of the true stress against the engineering strain, along a path that keeps the cell's periodicity and the symmetry that the load leaves. It is an upper bound for a crystal with no defects, and real ones usually fail far below it.", "method": "r²SCAN+rVV10, rev-vdW-DF2 and optB88-vdW each relaxed the crystal and followed its own path, in VASP 6.6.1 (a patched build), in a cell of 6 atoms with 1,024 k-points and Gaussian smearing of 0.1 eV. All values are from plane waves to 600 eV and the PAW datasets Mo_sv_GW and S_h. Stresses were corrected for the basis's Pulay stress. An optimiser of ours relaxed whatever the load's symmetry leaves free, until what was left should change the stress by about 1% or 0.02 GPa, though a point, even the peak, can be some 6% high where the crystal is about to give way. The highest point was then nudged, within that symmetry, and relaxed again more tightly. A fall of under 2% or 0.03 GPa isn't counted as a peak. The peak is the highest calculated point, so its strain can be off by half a step, and its stress can be about 2% low. HSE06 is a single point at r²SCAN+rVV10's peak, on 72 k-points. Its stress is the slope of its energy along that path, with r²SCAN+rVV10's change to the finer mesh added, so it only estimates its own peak. It has no dispersion. The runs had no spin, and at the highest stress a start from parallel moments found no lower state. r²SCAN+rVV10's path was tested near its highest stress, and further back if it was unstable there. The test took the phonons by finite displacements (Phonopy), at the 4 wavevectors of a supercell of 24 atoms with 64 k-points, and long waves in every direction from the elastic constants under that stress. It misses instabilities at other wavevectors, and any that has healed by that strain. Wavevectors are in the conventional cell's reciprocal vectors. Gaps are those on the k-mesh. There is no spin–orbit coupling, zero-point motion or temperature.", "known_errors": "On the cases calculated so far, the main method missed its check against published measurements, most of them taken from abstracts or at second hand: the limit in tension should be at least the strength of the best whiskers, nanowires and sheets, and was 2.4 times that at the median of 31 axes. But it was over 10% below in 5, mostly fcc metals along [1 1 0], whose measurements are themselves doubtful. Over all, the order was right in 84% of the pairs whose measurements differ by over 30%. In a sample of cases, a finer k-mesh with less smearing moved most peaks by under 1%, but several metals' by up to 7%. Where a curve pauses, the mesh can also decide whether that pause counts as the first peak, and so change the value severalfold. Single points in a second code, our DFT code, on the same structures gave most peak stresses within 2%, and all over 1 GPa within 6%. Where PBEsol's peak was estimated in the same way as HSE06's, as a test, it missed that functional's own by 1% at the median, but by over 10% in a few cases. ", "peak_stress_GPa": {"r2SCAN+rVV10": 26.0, "rev-vdW-DF2": 25.4, "optB88-vdW": 24.1, "HSE06": 26.5}, "agreement": "The methods span 2.4 GPa, or 9% of their mean size.", "strain_at_the_peak_percent": {"r2SCAN+rVV10": 25.0, "rev-vdW-DF2": 27.5, "optB88-vdW": 25.0}, "how_the_path_ends": {"r2SCAN+rVV10, rev-vdW-DF2 and optB88-vdW": "The stress passes through a smooth peak."}, "earlier_instability": "In r²SCAN+rVV10 no tested phonon or long wave is clearly unstable at a strain of 22.5%, where the stress is 98% of its highest.", "peak_stress_over_modulus_under_this_load_r2SCAN+rVV10": 0.121, "unstrained_crystal": {"space_group": "P6_3/mmc (194)", "conventional_cell_to_which_the_indices_refer": {"r2SCAN+rVV10": {"a_ang": 3.174, "c_ang": 12.426, "gamma": 120.0}, "rev-vdW-DF2": {"a_ang": 3.169, "c_ang": 12.362, "gamma": 120.0}, "optB88-vdW": {"a_ang": 3.194, "c_ang": 12.476, "gamma": 120.0}}, "modulus_under_this_load_from_the_elastic_constants_r2SCAN+rVV10_GPa": 215, "the_same_from_a_parabola_through_the_path's_first_three_points_r2SCAN+rVV10_GPa": 215, "structure_r2SCAN+rVV10": {"cell_ang": [[-1.587, 0.0, 2.749], [3.174, 0.0, 0.0], [0.0, 12.426, 0.0]], "atoms_ang": ["Mo 1.587 3.106 0.916", "Mo 0.000 9.319 1.833", "S 1.587 7.764 0.916", "S 0.000 1.551 1.833", "S 0.000 4.662 1.833", "S 1.587 10.875 0.916"]}}, "path_r2SCAN+rVV10": {"columns": ["strain_percent", "stress_GPa", "energy_meV_per_atom", "volume_change_percent", "strain_along_x_percent", "strain_along_y_percent", "the_Mo–S_bond_that_stretches_most_ang", "space_between_layers_ang", "gap_eV"], "rows": ["0.0 | 0.0 | 0.0 | 0.0 | 0.0 | 0.0 | 2.404 | 3.103 | 1.02", "1.0 | 2.09 | 1.2 | 0.6 | -0.3 | -0.1 | 2.412 | 3.102 | 1.0", "2.5 | 5.03 | 7.2 | 1.5 | -0.6 | -0.4 | 2.426 | 3.098 | 0.91", "5.0 | 9.4 | 27.4 | 2.9 | -1.1 | -0.9 | 2.45 | 3.089 | 0.73", "7.5 | 13.2 | 58.6 | 4.3 | -1.6 | -1.4 | 2.476 | 3.077 | 0.57", "10.0 | 16.4 | 98.9 | 5.7 | -2.1 | -1.8 | 2.505 | 3.071 | 0.46", "12.5 | 19.1 | 146.9 | 7.3 | -2.6 | -2.1 | 2.536 | 3.07 | 0.38", "15.0 | 21.3 | 201.2 | 8.8 | -3.1 | -2.3 | 2.569 | 3.071 | 0.33", "17.5 | 23.1 | 260.4 | 10.4 | -3.5 | -2.7 | 2.606 | 3.067 | 0.3", "20.0 | 24.6 | 323.4 | 11.8 | -3.9 | -3.0 | 2.647 | 3.058 | 0.3", "22.5 | 25.5 | 389.1 | 13.2 | -4.3 | -3.4 | 2.694 | 3.046 | 0.3", "25.0 | 26.0 | 456.1 | 14.9 | -4.6 | -3.7 | 2.747 | 3.039 | 0.31", "27.5 | 25.9 | 523.1 | 16.5 | -4.8 | -4.0 | 2.806 | 3.026 | 0.32", "30.0 | 25.0 | 588.5 | 18.3 | -5.1 | -4.1 | 2.875 | 3.022 | 0.34"]}, "tests_of_stability_r2SCAN+rVV10": {"columns": ["strain_percent", "lowest_phonon", "stiffness_of_the_softest_long_wave_GPa"], "rows": ["22.5 | 0.56 THz at Γ | 4.5"]}, "path_rev-vdW-DF2_strain_percent_and_stress_GPa": "0.0 0.0; 1.0 2.02; 2.5 4.82; 5.0 9.02; 7.5 12.6; 10.0 15.7; 12.5 18.3; 15.0 20.5; 17.5 22.3; 20.0 23.7; 22.5 24.7; 25.0 25.4; 27.5 25.4; 30.0 25.0; 32.5 23.9", "path_optB88-vdW_strain_percent_and_stress_GPa": "0.0 -0.01; 1.0 1.91; 2.5 4.6; 5.0 8.6; 7.5 12.0; 10.0 15.0; 12.5 17.5; 15.0 19.6; 17.5 21.3; 20.0 22.6; 22.5 23.6; 25.0 24.1; 27.5 24.0; 30.0 23.4", "at_the_highest_stress_r2SCAN+rVV10": {"space_group": "Cmcm (63)", "stresses_xx_yy_zz_yz_xz_xy_GPa_tension_positive": [-0.01, 0.0, 26.0, 0.0, 0.0, 0.0], "bonds_in_the_cell_with_their_lengths_unstrained_and_here_ang": ["4 Mo–S: 2.40 to 2.75", "8 Mo–S: 2.40 to 2.39"], "structure": {"cell_ang": [[-1.514, 0.0, 3.436], [3.029, 0.0, 0.0], [0.0, 11.967, 0.0]], "atoms_ang": ["Mo 1.514 2.992 1.303", "Mo 0.000 8.975 2.134", "S 1.514 7.503 1.017", "S 0.000 1.519 2.419", "S 0.000 4.464 2.419", "S 1.514 10.448 1.017"]}}, "gaps_there_on_HSE06's_mesh_eV": {"HSE06": 0.8, "r2SCAN+rVV10": 0.37}, "run_times": ["r²SCAN+rVV10 relaxation of the crystal, in VASP (6 atoms): 670 s on 16 vCPUs (Intel Xeon).", "r²SCAN+rVV10 relaxations along the path, in VASP, 3 runs (6 atoms): 741 to 1,305 s each on 16 vCPUs (AMD EPYC).", "r²SCAN+rVV10 single point at the peak, and a trial of moments, in VASP (6 atoms): 419 s on 16 vCPUs (AMD EPYC).", "HSE06 single point at the peak, in VASP (6 atoms): 1,228 s on 32 vCPUs (AMD EPYC).", "r²SCAN+rVV10 single point at the peak, in VASP (6 atoms): 38 s on 16 vCPUs (AMD EPYC).", "r²SCAN+rVV10 phonons and stiffness of the unstrained crystal, in VASP (24 atoms): 1,670 s on 32 vCPUs (AMD EPYC).", "r²SCAN+rVV10 phonons and stiffness of the strained crystal, in VASP (24 atoms): 2,369 s on 32 vCPUs (AMD EPYC).", "rev-vdW-DF2 relaxation of the crystal, in VASP (6 atoms): 238 s on 16 vCPUs (AMD EPYC).", "rev-vdW-DF2 relaxations along the path, in VASP, 2 runs (6 atoms): 672 to 1,266 s each on 16 vCPUs (AMD EPYC, Intel Xeon).", "optB88-vdW relaxation of the crystal, in VASP (6 atoms): 146 s on 16 vCPUs (Intel Xeon).", "optB88-vdW relaxations along the path, in VASP, 2 runs (6 atoms): 637 to 1,224 s each on 16 vCPUs (AMD EPYC, Intel Xeon)."]}